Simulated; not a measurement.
{"material": "I4/mmm Li₂CN₂(101) on Pnna BiTaO₄(010)", "family": "junctions of semiconductors and insulators", "design": {"substrate": "BiTaO4", "film": "Li2CN2", "fit": 1}, "method": "One abrupt interface between two stoichiometric slabs in vacuum, at 0 K, with the film strained to the substrate. Indices are on the axes of each space group's standard setting. Each crystal was relaxed beforehand in r²SCAN+rVV10 in VASP. The learned potential PET-MAD ranked its faces and endings, and with D3 chose the arrangement, and but for magnetic metals and some other magnets set the film's thinning and inner displacements and each slab's far face, which DFT holds as they are. r²SCAN+rVV10 in our DFT code (PAW, 480 eV, dipole correction) relaxed up to 6 Å on each side of the interface, and the same atoms of each slab alone, for up to three pairs of endings. The values are those of the pair with the highest work of separation less the cost of its two cuts, which is the potential's less what the bare slabs gain in DFT. Band edges are those of the unstrained bulk crystals in HSE06, plus any spin–orbit shift from r²SCAN in VASP, lined up by the atoms' potentials in each slab's middle, and followed to the interface along any field there.", "check_against_measurements": {"summary": "The valence offsets were compared with published measurements on 103 pairs, whatever face was measured, and the conduction offsets on 40, many of them derived from measured gaps. They were 0.91 and 0.93 eV off (root mean square). Half of the valence offsets were within 0.38 eV, but 19 missed by over 1 eV, and the worst by 3.9 eV. Sorted afterwards, those with a face that is said to be made neutral by a partly filled plane, or with a warning of a field, did no better than predicting no change, and those with a gap of over 6 eV were about 1.2 eV off. The work and the dipole are unchecked. About a fifth of the library was added after this comparison: most of its magnets, ordered alloys and semimetals, every crystal of over 24 atoms, and those with Pr, Nd or a noble gas.", "properties": {"valence offset": {"bar": "missed, with a mean error in a change of 0.92 eV, against a bar of 0.35 and 1.76 for predicting no change", "least_change_taken_as_resolved": "0.95 eV"}, "conduction offset": {"bar": "missed, with a mean error in a change of 0.70 eV, against a bar of 0.35 and 1.42 for predicting no change", "least_change_taken_as_resolved": "0.95 eV"}}}, "known_limit": "Our DFT code often warns that a k-mesh, which is shifted off Γ, lacks the crystal's symmetry. For 107 bulk crystals with that warning, the HSE06 gaps were within 0.1 eV of VASP's. Its effect on the slabs is untested.", "warnings": ["Nothing tests how far the two crystals would react in time, or whether this interface could be grown. Other faces, endings or oxygen contents can give very different values."], "caution": "Some of these results are doubtful; see the notes after them.", "substrate": {"formula": "BiTaO4", "space_group": "Pnna", "lattice_lengths_A": [5.634, 11.756, 4.963], "face": "(010)", "cells_in_the_ending": 1, "outer_planes_before_relaxing": "Bi, O₂ at 1.1 Å, O₂ at 2.3 Å, Ta₂ at 2.9 Å (the cut goes through a plane of Bi₂, and leaves it partly filled, with Bi)", "on_the_relaxed_bare_face": "each element's outermost atom lies at a depth of 0.0 Å for Bi, 0.4 Å for O and 2.2 Å for Ta", "hse06_gap_eV": 4.21, "r2scan_rvv10_gap_without_spin_orbit_coupling_eV": 3.47, "spin_orbit_coupling_included": true, "bare_ionisation_energy_eV": 5.96, "bare_electron_affinity_eV": 1.75}, "film": {"formula": "Li2CN2", "space_group": "I4/mmm", "lattice_lengths_A": [3.635, 3.635, 8.727], "face": "(101)", "cells_in_the_ending": 1, "outer_planes_before_relaxing": "Li, N at 0.4 Å, C at 0.8 Å, N at 1.3 Å", "on_the_relaxed_bare_face": "each element's outermost atom lies at a depth of 0.0 Å for Li, 0.3 Å for N and 0.6 Å for C", "note": "The lattice lengths are the unstrained crystal's, and the bare levels the strained film's.", "hse06_gap_eV": 4.92, "r2scan_rvv10_gap_without_spin_orbit_coupling_eV": 3.94, "spin_orbit_coupling_included": false, "bare_ionisation_energy_eV": 5.38, "bare_electron_affinity_eV": 0.46}, "fit": "3 cells of Li₂CN₂(101) on 2 of BiTaO₄(010), with [13-1] along [101], in 55.9 Å² and 186 atoms; the film is strained by +5.0% and +3.3% in the plane and −3.3% along its normal", "values": {"valence_offset_eV": 1.29, "conduction_offset_eV": 2.0, "work_of_separation_J_per_m2": 0.69, "shortest_distance_across_A": 1.91, "interface_dipole_eV": 0.71, "alignment": "staggered (type II), with the lower conduction edge in BiTaO₄ and the higher valence edge in Li₂CN₂"}, "standard_errors": {}, "definitions": {"valence_offset_eV": "The film's valence edge less the substrate's.", "conduction_offset_eV": "The film's conduction edge less the substrate's.", "work_of_separation_J_per_m2": "The energy to part the interface into two relaxed slabs, with the film still strained.", "shortest_distance_across_A": "The shortest distance between an atom of the substrate and one of the film.", "interface_dipole_eV": "How far joining raises the film's levels against the substrate's, from where a common vacuum level puts them."}, "search": ["the learned potential PET-MAD, with D3's dispersion, relaxed 32 placings, and has a work of separation of 0.73 J/m² for this one", "BiTaO₄ ends, before relaxing and in one cell of its face, in Bi, O₂ at 1.1 Å, O₂ at 2.3 Å, Ta₂ at 2.9 Å (the cut goes through a plane of Bi₂, and leaves it partly filled, with Bi)", "Li₂CN₂ ends, before relaxing and in one cell of its face, in Li, N at 0.4 Å, C at 0.8 Å, N at 1.3 Å"], "other_endings": [], "bonding": "shortest distance across 1.91 Å (Li–O, the film's atom first); contacts within 1.17 times their covalent radii and 0.7 Å of both atoms' shortest: Li–O 8.9 per nm² at 1.91–2.08 Å, Li–Bi 1.8 per nm² at 3.17 Å", "structure": {"cell_A": [[4.963, 5.634, 0.0], [-4.963, 5.634, 0.0], [0.0, 0.0, 56.0]], "symbols": "Bi O O O O Ta Ta O O O O Bi Bi O O O O Ta Ta O O O O Bi Bi O O O O Ta Ta O O O O Bi Bi O O O O Ta Ta O O O O Bi Bi O O O O Ta Ta O O O O Bi Bi O O O O Ta Ta O O O O Bi Bi O O O O Ta Ta O O O O Bi Bi O O O O Ta Ta O O O O Bi Li N C N Li Li N C N Li Li N C N Li Li N C N Li Li N C N Li Li N C N Li Li N C N Li Li N C N Li Li N C N Li Li N C N Li Li N C N Li Li N C N Li Li N C N Li Li N C N Li Li N C N Li Li N C N Li Li N C N Li Li N C N Li", "substrate_atoms": 96, "positions_from_the_learned_potential_A": [[3.58, 4.12, 7.38], [0.3, 5.0, 8.11], [-0.61, 7.93, 7.97], [-2.52, 6.33, 9.22], [2.58, 3.68, 9.19], [-1.25, 7.57, 9.77], [1.13, 4.87, 9.85], [-0.02, 0.69, 10.53], [0.06, 9.09, 10.48], [2.02, 5.13, 11.64], [-2.09, 7.98, 11.54], [3.6, 4.23, 12.73], [-3.6, 7.04, 12.73], [-2.04, 6.13, 13.88], [2.04, 3.31, 13.88], [-0.04, 10.47, 15.03], [0.04, 2.02, 15.03], [1.24, 3.58, 15.67], [-1.24, 6.4, 15.67], [2.52, 4.84, 16.32], [-2.52, 7.66, 16.32], [-0.44, 6.13, 17.47], [0.44, 3.31, 17.47], [-1.12, 9.86, 18.61], [1.12, 1.41, 18.61], [0.44, 5.14, 19.75], [-0.44, 7.96, 19.75], [-2.52, 6.43, 20.9], [2.52, 3.61, 20.9], [-1.24, 7.69, 21.55], [1.24, 4.87, 21.55], [0.04, 0.79, 22.19], [-0.04, 9.24, 22.19], [2.04, 5.14, 23.34], [-2.04, 7.96, 23.34], [3.6, 4.23, 24.49], [-3.6, 7.04, 24.49], [-2.03, 6.12, 25.64], [2.07, 3.32, 25.69], [-0.17, 10.33, 26.8], [0.14, 1.92, 26.8], [1.26, 3.58, 27.51], [-1.14, 6.33, 27.43], [2.38, 4.95, 28.15], [-2.35, 7.7, 28.04], [-0.34, 6.02, 29.21], [0.58, 3.11, 29.27], [-3.62, 6.81, 29.81], [-1.39, 4.12, 7.38], [0.3, 10.63, 8.11], [-0.61, 2.3, 7.97], [2.44, 6.33, 9.22], [-2.39, 3.68, 9.19], [-1.25, 1.94, 9.77], [-3.83, 4.87, 9.85], [-0.02, 6.33, 10.53], [0.06, 3.45, 10.48], [-2.94, 5.13, 11.64], [2.87, 7.98, 11.54], [-1.36, 4.23, 12.73], [1.36, 7.04, 12.73], [2.92, 6.13, 13.88], [2.04, 8.94, 13.88], [-0.04, 4.84, 15.03], [0.04, 7.66, 15.03], [1.24, 9.22, 15.67], [3.72, 6.4, 15.67], [-2.45, 4.84, 16.32], [2.45, 7.66, 16.32], [4.52, 6.13, 17.47], [0.44, 8.94, 17.47], [-1.12, 4.23, 18.61], [1.12, 7.04, 18.61], [-4.52, 5.14, 19.75], [-0.44, 2.33, 19.75], [2.45, 6.43, 20.9], [-2.45, 3.61, 20.9], [-1.24, 2.05, 21.55], [-3.72, 4.87, 21.55], [0.04, 6.43, 22.19], [-0.04, 3.61, 22.19], [-2.92, 5.14, 23.34], [-2.04, 2.33, 23.34], [-1.36, 4.23, 24.49], [1.36, 7.04, 24.49], [2.91, 6.12, 25.63], [-2.89, 3.31, 25.7], [-0.13, 4.68, 26.82], [0.13, 7.55, 26.78], [1.23, 9.23, 27.47], [3.79, 6.36, 27.37], [-2.65, 5.0, 28.1], [2.52, 7.68, 28.06], [4.48, 6.04, 29.16], [0.48, 8.78, 29.24], [1.46, 6.96, 29.86], [-1.95, 6.57, 48.62], [-1.21, 8.45, 48.31], [-0.02, 8.44, 48.02], [1.18, 8.44, 47.71], [1.98, 6.57, 47.28], [1.22, 8.44, 45.62], [2.08, 6.56, 45.21], [-1.72, 8.46, 44.83], [-0.55, 8.48, 44.45], [0.39, 6.52, 44.09], [-0.3, 8.41, 42.42], [0.64, 6.44, 42.06], [1.79, 6.52, 41.63], [-2.02, 8.48, 41.2], [-1.08, 6.52, 40.84], [-1.77, 8.41, 39.17], [-0.83, 6.44, 38.81], [0.32, 6.52, 38.39], [1.48, 6.61, 37.96], [-2.54, 6.52, 37.6], [1.72, 6.53, 35.93], [-2.37, 6.55, 35.56], [-1.18, 6.52, 35.23], [-0.0, 6.49, 34.9], [0.83, 8.41, 34.38], [0.15, 6.41, 32.86], [0.99, 8.3, 32.33], [2.15, 4.51, 31.89], [-1.63, 6.73, 32.25], [-0.79, 8.31, 31.58], [3.02, 4.69, 48.62], [3.75, 6.57, 48.31], [-0.02, 0.93, 48.02], [-3.79, 6.56, 47.71], [-2.98, 4.69, 47.28], [-3.75, 6.56, 45.62], [-2.89, 4.68, 45.21], [3.25, 6.58, 44.83], [-0.55, 0.97, 44.45], [0.39, 10.28, 44.09], [-0.3, 0.9, 42.42], [0.64, 10.2, 42.06], [-3.17, 4.65, 41.63], [2.94, 6.61, 41.2], [3.89, 4.65, 40.84], [3.19, 6.53, 39.17], [-0.83, 10.2, 38.81], [0.32, 10.28, 38.39], [-3.49, 4.73, 37.96], [2.42, 4.65, 37.6], [-3.24, 4.65, 35.93], [2.61, 4.65, 35.55], [3.77, 4.66, 35.15], [-0.03, 10.3, 34.75], [0.8, 0.93, 34.43], [-0.04, 10.46, 32.6], [-4.08, 6.63, 32.35], [2.15, 8.64, 32.0], [3.28, 4.35, 31.45], [-1.15, 9.93, 29.51], [-1.95, 2.81, 48.62], [-1.21, 4.69, 48.31], [-0.02, 4.69, 48.02], [1.18, 4.69, 47.71], [1.98, 2.81, 47.28], [1.22, 4.69, 45.62], [2.08, 2.81, 45.21], [-1.72, 4.7, 44.83], [-0.55, 4.73, 44.45], [0.39, 2.77, 44.09], [-0.3, 4.65, 42.42], [0.64, 2.68, 42.06], [1.79, 2.77, 41.63], [-2.02, 4.73, 41.2], [-1.08, 2.77, 40.84], [-1.77, 4.65, 39.17], [-0.83, 2.68, 38.81], [0.32, 2.77, 38.39], [1.48, 2.85, 37.96], [2.42, 8.4, 37.6], [1.72, 2.78, 35.93], [-2.38, 2.8, 35.55], [-1.21, 2.8, 35.18], [-0.04, 2.8, 34.81], [0.87, 4.62, 34.39], [-0.05, 2.86, 32.64], [1.0, 4.68, 32.29], [-2.82, 6.67, 32.39], [-1.71, 3.24, 31.57], [-0.53, 4.31, 30.36]], "relaxed_positions_A": [[3.58, 4.12, 7.38], [0.3, 5.0, 8.11], [-0.61, 7.93, 7.97], [-2.52, 6.33, 9.22], [2.58, 3.68, 9.19], [-1.25, 7.57, 9.77], [1.13, 4.87, 9.85], [-0.02, 0.69, 10.53], [0.06, 9.09, 10.48], [2.02, 5.13, 11.64], [-2.09, 7.98, 11.54], [3.6, 4.23, 12.73], [-3.6, 7.04, 12.73], [-2.04, 6.13, 13.88], [2.04, 3.31, 13.88], [-0.04, 10.47, 15.03], [0.04, 2.02, 15.03], [1.24, 3.58, 15.67], [-1.24, 6.4, 15.67], [2.52, 4.84, 16.32], [-2.52, 7.66, 16.32], [-0.44, 6.13, 17.47], [0.44, 3.31, 17.47], [-1.12, 9.86, 18.61], [1.12, 1.41, 18.61], [0.44, 5.14, 19.75], [-0.44, 7.96, 19.75], [-2.52, 6.43, 20.9], [2.52, 3.61, 20.9], [-1.24, 7.69, 21.55], [1.24, 4.87, 21.55], [0.04, 0.79, 22.19], [-0.04, 9.24, 22.19], [2.04, 5.14, 23.34], [-2.04, 7.96, 23.34], [3.6, 4.23, 24.49], [-3.6, 7.04, 24.49], [-2.03, 6.1, 25.63], [2.07, 3.3, 25.68], [-0.14, 10.36, 26.75], [0.1, 1.95, 26.78], [1.27, 3.56, 27.5], [-1.12, 6.31, 27.42], [2.42, 4.92, 28.13], [-2.39, 7.66, 28.02], [-0.31, 6.03, 29.18], [0.58, 3.12, 29.27], [-3.6, 6.83, 29.83], [-1.39, 4.12, 7.38], [0.3, 10.63, 8.11], [-0.61, 2.3, 7.97], [2.44, 6.33, 9.22], [-2.39, 3.68, 9.19], [-1.25, 1.94, 9.77], [-3.83, 4.87, 9.85], [-0.02, 6.33, 10.53], [0.06, 3.45, 10.48], [-2.94, 5.13, 11.64], [2.87, 7.98, 11.54], [-1.36, 4.23, 12.73], [1.36, 7.04, 12.73], [2.92, 6.13, 13.88], [2.04, 8.94, 13.88], [-0.04, 4.84, 15.03], [0.04, 7.66, 15.03], [1.24, 9.22, 15.67], [3.72, 6.4, 15.67], [-2.45, 4.84, 16.32], [2.45, 7.66, 16.32], [4.52, 6.13, 17.47], [0.44, 8.94, 17.47], [-1.12, 4.23, 18.61], [1.12, 7.04, 18.61], [-4.52, 5.14, 19.75], [-0.44, 2.33, 19.75], [2.45, 6.43, 20.9], [-2.45, 3.61, 20.9], [-1.24, 2.05, 21.55], [-3.72, 4.87, 21.55], [0.04, 6.43, 22.19], [-0.04, 3.61, 22.19], [-2.92, 5.14, 23.34], [-2.04, 2.33, 23.34], [-1.36, 4.23, 24.49], [1.36, 7.04, 24.49], [2.91, 6.11, 25.62], [-2.88, 3.29, 25.69], [-0.1, 4.7, 26.78], [0.1, 7.57, 26.76], [1.23, 9.23, 27.47], [3.78, 6.35, 27.37], [-2.62, 4.98, 28.09], [2.49, 7.65, 28.05], [4.54, 6.05, 29.13], [0.47, 8.8, 29.23], [1.44, 7.01, 29.91], [-1.94, 6.58, 48.58], [-1.2, 8.46, 48.28], [-0.01, 8.46, 47.99], [1.18, 8.46, 47.68], [1.99, 6.58, 47.25], [1.23, 8.46, 45.59], [2.09, 6.58, 45.18], [-1.71, 8.48, 44.8], [-0.54, 8.5, 44.42], [0.4, 6.54, 44.05], [-0.29, 8.43, 42.39], [0.65, 6.46, 42.02], [1.8, 6.54, 41.6], [-2.01, 8.5, 41.17], [-1.07, 6.54, 40.81], [-1.76, 8.43, 39.14], [-0.82, 6.46, 38.78], [0.33, 6.54, 38.35], [1.49, 6.62, 37.93], [-2.53, 6.54, 37.56], [1.73, 6.55, 35.89], [-2.39, 6.56, 35.52], [-1.2, 6.54, 35.2], [-0.01, 6.51, 34.88], [0.79, 8.43, 34.39], [0.12, 6.41, 32.86], [0.96, 8.31, 32.31], [2.1, 4.52, 31.88], [-1.65, 6.73, 32.21], [-0.84, 8.35, 31.64], [3.03, 4.71, 48.58], [3.76, 6.59, 48.28], [-0.01, 0.95, 47.99], [-3.78, 6.58, 47.68], [-2.97, 4.7, 47.25], [-3.74, 6.58, 45.59], [-2.88, 4.7, 45.18], [3.25, 6.6, 44.8], [-0.54, 0.99, 44.42], [0.4, 10.3, 44.05], [-0.29, 0.91, 42.39], [0.65, 10.21, 42.02], [-3.16, 4.66, 41.6], [2.95, 6.62, 41.17], [3.9, 4.66, 40.81], [3.2, 6.55, 39.14], [-0.82, 10.21, 38.78], [0.33, 10.3, 38.35], [-3.48, 4.75, 37.93], [2.43, 4.66, 37.56], [-3.23, 4.67, 35.89], [2.59, 4.67, 35.5], [3.76, 4.68, 35.12], [-0.04, 10.32, 34.73], [0.76, 0.96, 34.46], [-0.1, 10.53, 32.63], [-4.1, 6.67, 32.37], [2.11, 8.66, 31.99], [3.25, 4.38, 31.46], [-1.14, 9.96, 29.54], [-1.94, 2.83, 48.58], [-1.2, 4.71, 48.28], [-0.01, 4.7, 47.99], [1.18, 4.7, 47.68], [1.99, 2.83, 47.25], [1.23, 4.7, 45.59], [2.09, 2.82, 45.18], [-1.71, 4.72, 44.8], [-0.54, 4.75, 44.42], [0.4, 2.79, 44.05], [-0.29, 4.67, 42.39], [0.65, 2.7, 42.02], [1.8, 2.79, 41.6], [-2.01, 4.75, 41.17], [-1.07, 2.79, 40.81], [-1.76, 4.67, 39.14], [-0.82, 2.7, 38.78], [0.33, 2.79, 38.35], [1.49, 2.87, 37.93], [2.43, 8.42, 37.56], [1.73, 2.79, 35.89], [-2.4, 2.81, 35.5], [-1.22, 2.82, 35.15], [-0.05, 2.83, 34.8], [0.84, 4.64, 34.4], [-0.11, 2.88, 32.67], [0.95, 4.69, 32.26], [-2.84, 6.69, 32.39], [-1.75, 3.27, 31.55], [-0.5, 4.35, 30.39]], "largest_force_eV_per_A": 0.042}, "notes_on_the_results": {"warnings": ["BiTaO₄'s bare levels, and so the dipole, are those of its partly filled plane, and may be far from a real surface's. So may the line-up, where the crystals hardly bond.", "In the slab of Li₂CN₂, the elements' potentials have shifted from the bulk's by amounts that differ by 0.30 eV, and their mean places its edges.", "The joined cell has rearranged, moving an atom of Li in Li₂CN₂ by 2.8 Å, and another search could end elsewhere.", "The crystals have begun to react or mix, and the values include that. These atoms have lost at least half of their shortest bonds to their own crystal, and are bonded to the other: 1 Li of Li₂CN₂ (from N to O)."]}, "run_times": ["structure search with the learned potential PET-MAD and D3 (186 atoms): 556 s on 16 vCPUs (AMD EPYC).", "r²SCAN+rVV10 potentials and edges of a bulk crystal in our DFT code, 2 runs (5 to 24 atoms): 3 to 6 s each on 16 vCPUs (AMD EPYC).", "HSE06 band edges of a bulk crystal in our DFT code (24 atoms): 16 s on 60 vCPUs (AMD EPYC).", "HSE06 band edges of a bulk crystal in our DFT code (5 atoms): 5 s on 16 vCPUs (AMD EPYC).", "r²SCAN+rVV10 relaxation of a slab in our DFT code, 3 runs (90 to 186 atoms): 38 to 807 s each on 16 vCPUs (Intel Xeon).", "r²SCAN+rVV10 single point of a slab in our DFT code, 3 runs (90 to 186 atoms): 34 to 293 s each on 16 vCPUs (AMD EPYC, Intel Xeon)."]}